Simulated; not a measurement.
{"formula": "TiPd5Sn", "space_group": "P4/mmm", "property": "plasma frequency and Fermi velocity", "method": {"name": "r²SCAN", "program": "The DFT code and BoltzTraP2 26.3.1", "known_error": "In our tests on 28 metals, its plasma frequencies missed the measured ones by 13% in the median and were mostly too high, most of all in the magnets Fe and FeSn, at 1.7 and 2.6 times the measured."}, "notes": ["BoltzTraP2 interpolated the bands from 440 irreducible k-points. The sums over the Fermi surface are at 300 K, without spin–orbit coupling. The plasma frequency is Drude's, unscreened. All electrons are taken to have one mean free path λ, which isn't calculated. Correlations that make electrons heavier are left out."], "structure": {"cell": {"a": 3.961, "c": 7.401}, "sites": [["Ti", "1a", 0, 0, 0], ["Pd", "1c", 0.5, 0.5, 0], ["Pd", "4i", 0, 0.5, 0.2534], ["Sn", "1d", 0.5, 0.5, 0.5]], "relaxed_in": "r²SCAN", "starting_structure": "a guess, made by putting other elements into a structure that a learned potential had relaxed, and scaling its cell"}, "values": {"plasma_frequency_eV": 2.46, "rms_fermi_velocity_1e5_m_per_s": 4.28, "resistivity_times_mean_free_path_1e-16_ohm_m2": 39.5, "lowest_plasma_frequency_eV": 2.46, "highest_plasma_frequency_eV": 2.47, "resistivity_times_mean_free_path_along_best_axis_1e-16_ohm_m2": 38.6, "resistivity_times_mean_free_path_along_worst_axis_1e-16_ohm_m2": 40.0}, "ground_state": {"method": "r²SCAN", "program": "dft", "energy_above_hull_meV_per_atom": 27, "magnetic_order": "none"}, "notes_on_the_results": {"notes": ["The plasma frequency is 2.46 eV in the ab plane and 2.47 along c, with a root mean square of 2.46. On their own k-mesh, these sums have 0.21 states per eV and atom at the Fermi level.", "The resistivity times λ is 40.0 × 10⁻¹⁶ Ω m² in the ab plane and 38.6 along c, with a harmonic mean of 39.5."]}, "run_times": {"this_property": ["r²SCAN single point with band energies, 2 runs (7 atoms, 384 k-points): 15 s (bands at 75 k-points) and 15 s (bands at 175 k-points) on 4 vCPUs.", "r²SCAN single point with band energies, 3 runs (7 atoms, 384 k-points): from 7 s (bands at 440 k-points) to 10 s (bands at 320 k-points) on 16 vCPUs (AMD EPYC), summing to 26 s.", "BoltzTraP2, band interpolation and Boltzmann transport, 3 runs (7 atoms, 4 bands): from 7 s (75 irreducible k-points) to 10 s (440 irreducible k-points) on 4 vCPUs (Intel Xeon), summing to 26 s.", "Together these used 11 vCPU-minutes."]}}